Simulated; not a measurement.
{"property": "nucleation of a metal on a surface: a small cluster, flat against heaped", "metal": "Pt", "atoms": 6, "substrate": "bare RuO₂(110)", "series": ["Pt clusters on bare RuO₂(110), by the number of atoms", "Clusters of 6 atoms on bare RuO₂(110), by the metal", "Clusters of 6 Pt atoms, by the substrate"], "slab": "The slab was cut from the bulk crystal, with 3 trilayers. The lowest is held at the bulk's places. Its cell has 108 atoms. This slab's lowest state is magnetic in r²SCAN+rVV10, and more weakly so in RPBE, which wasn't checked against a measurement.", "method": "Plane-wave PAW DFT, with a dipole correction, a 3×3 k-mesh and 0.15 eV of Gaussian smearing, from which the energies are extrapolated to none. PBEsol (cutoff 510 eV) chose the structures. r²SCAN+rVV10 (570 eV) and RPBE (510 eV) relaxed those again wherever they give a value, with no wider search. All are on r²SCAN+rVV10's lattice. In the DFT code each final energy had a search for lower electronic states with collinear spins, which doesn't try every magnetic order. There is no spin–orbit, zero-point or thermal term, and no vibrations were calculated. The free atom is in each method's lowest state, which needn't be the real atom's.", "search": "The learned potentials PET-MAD-S v1.6.0 and PET-OMat-S v1.0.0 (with D3) and a third one relaxed 490 random, grown and altered starts, and any that split or came within 4.3 Å of its periodic image was dropped. PBEsol at 450 eV on a 2×2 k-mesh shifted off Γ began to relax 22 of their low structures, and went on with 6, of which 2 had the full settings. A potential also chose some of the relaxations' steps, but every structure here ends on DFT's own forces (at most 0.06 eV/Å, or 0.08 in the other relaxed methods).", "definitions": "A cluster is heaped if an atom sits on top of others, or stands over 1.2 Å above one and clearly further from the slab, so an upright one counts. Any other is called flat, and can be tilted, puckered or even three-dimensional. Either may be a saddle. One under which a bond of the slab has parted counts apart, as reacted. Reactions, alloying and defects weren't searched for. But for their difference, the energies are of the lower of flat and heaped, and a positive binding is a gain.", "known_errors": "This method missed our own marks against measurements. In r²SCAN+rVV10, dimers' binding on metals had a median error of 47% (0.09 eV; always guessing the measured median gives 34%), too strong in 6 of 14, with the right sign in 10 of 11 changes over 0.1 eV. Lone atoms' binding, nearly all on metals, had a median error of 26% (0.53 eV; always guessing the measured median gives 15%), too strong in 21 of 26, with the right sign in 48 of 62 changes over 0.1 eV. Whether the flat cluster of six is the lower gave the observed wetting in 50 of 59 pairs, and wrongly said 'wets' in 9 and 'does not wet' in 0, while guessing that metals alone are wetted gets 50. No nitride, silica or passivated face was among these. A search of twice the effort from another seed, on 25 random pairs of this sort, ended over 0.1 eV lower for 8 of 129 structures and as much higher for 1 (by at most 1.2 eV, or 11% of that one's binding against free atoms). It found 6 forms that the first hadn't, and missed 3. With a denser mesh (and a metal one layer thicker) or a wider sheet, the binding per atom of 12 clusters of four against free atoms moved by at most 0.09 eV (2%). Heaped less flat moved by at most 0.11 eV (10% of its mean size), but for one case whose new search missed the lowest heap, by 2.0 eV.", "doubts": ["Some of these results are doubtful; see the notes after them."], "energies_eV": {"heaped less flat, for the whole cluster (positive if flat is lower)": {"PBEsol": 0.08, "r²SCAN+rVV10": -0.14, "RPBE": -0.39}, "binding per atom, against lone adatoms": {"PBEsol": 1.5, "r²SCAN+rVV10": 1.41, "RPBE": 1.21}, "binding of the last atom, against a lone adatom": {"PBEsol": 1.61, "r²SCAN+rVV10": 1.55, "RPBE": 1.33}, "energy per atom over the bulk metal": {"PBEsol": 1.24, "r²SCAN+rVV10": 1.23, "RPBE": 1.01}, "binding per atom, against free atoms": {"PBEsol": 5.17, "r²SCAN+rVV10": 4.88, "RPBE": 3.81}, "binding against two clusters, of 4 and 2 atoms": {"PBEsol": 2.24, "r²SCAN+rVV10": 2.55, "RPBE": 1.98}, "binding against two clusters, of 3 and 3 atoms": {"PBEsol": 2.96, "r²SCAN+rVV10": 2.83, "RPBE": 2.6}}, "agreement_on_the_sign": {"heaped less flat, for the whole cluster (positive if flat is lower)": "the methods disagree", "binding per atom, against lone adatoms": "all 3 methods agree"}, "structures_in_PBEsol": {"surface_cell_ang": [[11.25, 0.0], [-4.16, 10.45]], "flat": {"shape": "planar", "raised_atoms": 0, "distances_between_neighbours_ang": [2.43, 2.48, 2.48, 2.53, 2.53, 2.53, 2.53], "each_atom's_nearest_in_the_slab_ang": ["O 2.07", "O 2.07", "O 2.07", "O 2.07", "O 2.07", "O 2.07"], "heights_over_the_clean_slab's_highest_atom_but_H_ang": [1.16, 1.11, 1.16, 1.11, 1.11, 1.11], "largest_move_of_a_slab_atom_but_H_ang": 0.27, "bader_charge_e": 1.13, "atoms'_Hirshfeld_moments_muB": [0.0, 0.0, 0.0, 0.0, 0.0, 0.0], "moment_of_the_cell_muB": 3.2, "work_function_eV": 5.35, "binding_within_the_cluster_lifted_off_and_frozen_eV": 21.18, "binding_of_that_frozen_cluster_to_the_slab_eV": 9.87, "distance_to_its_periodic_image_ang": 5.7, "atoms_from_its_middle_ang": ["Pt 0.68 1.00 0.03", "Pt -1.39 2.45 -0.02", "Pt -0.68 -1.00 0.03", "Pt -2.79 0.39 -0.02", "Pt 1.40 -2.45 -0.02", "Pt 2.79 -0.39 -0.02"], "nearest_slab_atoms_ang": ["O -0.88 4.17 -1.05", "O 4.20 0.73 -1.05", "O 0.88 -4.17 -1.05", "O -4.20 -0.73 -1.05", "O 1.68 2.48 -1.02", "O -1.68 -2.48 -1.02", "Ru -2.54 1.72 -2.33", "Ru 2.54 -1.73 -2.33", "O 0.57 -1.87 -2.54", "O 1.94 0.16 -2.54", "O -0.57 1.87 -2.54", "O -1.95 -0.17 -2.54", "Ru 0.00 0.00 -2.50", "O -4.54 1.63 -2.23", "O 3.20 -3.62 -2.23", "O 4.54 -1.64 -2.23", "O -3.20 3.62 -2.23", "Ru 0.51 3.46 -2.28", "Ru 3.03 1.76 -2.28", "Ru -0.51 -3.47 -2.28", "Ru -3.03 -1.76 -2.28"]}, "heaped": {"shape": "three-dimensional", "raised_atoms": 1, "distances_between_neighbours_ang": [2.55, 2.55, 2.56, 2.57, 2.57, 2.59, 2.59, 2.6, 2.6, 2.6], "each_atom's_nearest_in_the_slab_ang": ["Ru 2.57, O 2.91, O 2.91", "O 1.98", "O 1.97", "O 1.98", "O 1.97", "O 4.40"], "heights_over_the_clean_slab's_highest_atom_but_H_ang": [1.26, 1.18, 1.21, 1.18, 1.21, 3.02], "largest_move_of_a_slab_atom_but_H_ang": 0.29, "bader_charge_e": 0.88, "atoms'_Hirshfeld_moments_muB": [0.0, 0.0, 0.0, 0.0, 0.0, 0.0], "moment_of_the_cell_muB": 3.1, "work_function_eV": 4.93, "binding_within_the_cluster_lifted_off_and_frozen_eV": 21.03, "binding_of_that_frozen_cluster_to_the_slab_eV": 9.94, "distance_to_its_periodic_image_ang": 6.7, "atoms_from_its_middle_ang": ["Pt -2.44 1.65 -0.25", "Pt -1.30 -0.66 -0.33", "Pt 0.82 -2.12 -0.30", "Pt 0.13 1.45 -0.33", "Pt 2.27 0.03 -0.30", "Pt 0.51 -0.35 1.51"], "nearest_slab_atoms_ang": ["O 3.49 1.13 -1.39", "O 0.24 -3.66 -1.39", "O 0.91 2.92 -1.42", "O -2.37 -1.93 -1.42", "Ru -3.23 2.19 -2.63", "Ru 1.87 -1.27 -2.71", "Ru -0.69 0.47 -2.81", "O -0.10 -1.41 -2.86", "O 1.27 0.61 -2.86", "O -2.66 0.32 -2.83", "O -1.28 2.36 -2.83", "O 2.52 -3.15 -2.64", "O 3.86 -1.18 -2.64", "Ru -1.18 -3.00 -2.67", "Ru 2.35 2.20 -2.67"]}}, "lone_adatom": {"binding_against_the_free_atom_eV": {"PBEsol": 3.68, "r²SCAN+rVV10": 3.46, "RPBE": 2.61}, "in_PBEsol": {"each_atom's_nearest_in_the_slab_ang": ["O 1.92"], "heights_over_the_clean_slab's_highest_atom_but_H_ang": [1.06], "largest_move_of_a_slab_atom_but_H_ang": 0.33, "bader_charge_e": 0.17, "atoms'_Hirshfeld_moments_muB": [0.0], "moment_of_the_cell_muB": 5.0, "work_function_eV": 5.25}}, "free_atom's_unpaired_electrons": {"PBEsol": 2.0, "r²SCAN+rVV10": 2.0, "RPBE": 2.0}, "bulk_metal_cohesive_energy_eV": {"PBEsol": 6.41, "r²SCAN+rVV10": 6.11, "RPBE": 4.83}, "clean_slab_in_PBEsol": {"work_function_eV": 5.39}, "other_runs": "Those of the lone adatom, the clean slab and the other references are in this pair's record of two atoms, and each smaller cluster's in its own.", "notes_on_the_results": {"doubts": ["The program questioned the state or energy of the free atom in PBEsol (fractionally_occupied_shell).", "The clean slab is magnetic in PBEsol, r²SCAN+rVV10 and RPBE, which may be an artefact, and the energies there include whatever of that magnetism the metal quenches."]}, "run_times": ["relaxations with a learned potential, and not DFT, 5 runs (114 atoms): 1 to 36 s each on one shared H100.", "search for a cluster's structures on the learned potential PET-MAD-S v1.6.0 (114 atoms): 770 s on 8 vCPUs (AMD EPYC).", "search for a cluster's structures on the learned potential PET-OMat-S v1.0.0 (114 atoms): 704 s on 8 vCPUs (AMD EPYC).", "PBEsol points of a first look at a cluster, in the DFT code, 11 runs (114 atoms): 108 to 237 s each on 16 vCPUs (AMD EPYC, AMD EPYC 9755, Intel Xeon).", "PBEsol points of a first look at a cluster (first steps chosen on PET-MAD-S v1.6.0, corrected to them), in the DFT code, 7 runs (114 atoms): 136 to 486 s each on 16 vCPUs (AMD EPYC, AMD EPYC 9755, Intel Xeon).", "PBEsol points of a first look at a cluster (first steps chosen on PET-OMat-S v1.0.0, corrected to them), in the DFT code, 4 runs (114 atoms): 125 to 437 s each on 16 vCPUs (AMD EPYC, Intel Xeon).", "PBEsol points that relax a cluster, in the DFT code, 4 runs (114 atoms): 209 to 605 s each on 16 vCPUs (AMD EPYC, Intel Xeon).", "PBEsol points that relax a cluster (first steps chosen on PET-OMat-S v1.0.0, corrected to them), in the DFT code (114 atoms): 543 s on 16 vCPUs (Intel Xeon).", "PBEsol points that relax a cluster (first steps chosen on PET-MAD-S v1.6.0, corrected to them), in the DFT code (114 atoms): 282 s on 16 vCPUs (Intel Xeon).", "PBEsol points that relax a cluster, with the search for lower states, in the DFT code (114 atoms): 674 s on 32 vCPUs (AMD EPYC).", "PBEsol points that relax a cluster, with the search for lower states (first steps chosen on PET-MAD-S v1.6.0, corrected to them), in the DFT code (114 atoms): 747 s on 32 vCPUs (AMD EPYC).", "r²SCAN+rVV10 points that relax a cluster, with the search for lower states, in the DFT code (114 atoms): 1,541 s on 32 vCPUs (AMD EPYC).", "RPBE points that relax a cluster, with the search for lower states, in the DFT code (114 atoms): 876 s on 32 vCPUs (AMD EPYC).", "PBEsol single points of a cluster lifted off its slab, with the search for lower states, in the DFT code, 2 runs (6 atoms): 138 to 143 s each on 8 vCPUs (AMD EPYC 9755).", "r²SCAN+rVV10 points that relax a cluster, with the search for lower states (first steps chosen on PET-MAD-S v1.6.0, corrected to them), in the DFT code (114 atoms): 661 s on 32 vCPUs (Intel Xeon).", "RPBE points that relax a cluster, with the search for lower states (first steps chosen on PET-MAD-S v1.6.0, corrected to them), in the DFT code (114 atoms): 648 s on 32 vCPUs (AMD EPYC)."]}